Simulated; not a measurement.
{"material": "P6₃/mmc Ta₂AlC(0001) on F-43m GaSb(110)", "family": "metals on semiconductors and insulators", "design": {"substrate": "GaSb", "film": "Ta2AlC", "fit": 1}, "method": "One abrupt interface between two stoichiometric slabs in vacuum, at 0 K, with the film strained to the substrate. Indices are on the axes of each space group's standard setting. Each crystal was relaxed beforehand in r²SCAN+rVV10 in VASP. The learned potential PET-MAD ranked its faces and endings, and with D3 chose the arrangement, and but for magnetic metals and some other magnets set the film's thinning and inner displacements and each slab's far face, which DFT holds as they are. r²SCAN+rVV10 in our DFT code (PAW, 480 eV, dipole correction) relaxed up to 6 Å on each side of the interface, and the same atoms of each slab alone, for up to three pairs of endings. The values are those of the pair with the highest work of separation less the cost of its two cuts, which is the potential's less what the bare slabs gain in DFT. Band edges are those of the unstrained bulk crystals in HSE06, plus any spin–orbit shift from r²SCAN in VASP, lined up by the atoms' potentials in each slab's middle, and followed to the interface along any field there.", "check_against_measurements": {"summary": "The barriers were compared with published measurements on 249 pairs, whatever face was measured and with a pair's two barriers related by its measured gap, and were 0.45 eV off for electrons and 0.53 for holes (root mean square), with the largest misses on wide gaps. Their differences between two substrates under one metal beat predicting none, though for electrons only narrowly without the gaps of over 5 eV, but those between two metals on one substrate didn't: they were 0.44 eV off against 0.38, though 70% of those measured at 0.2 eV or more had the right sign. The works were compared with those of 62 pairs, mostly from liquid drops on ceramics or glass and then raised by 28% (the median by which the solid metals' calculated surface energies exceed their liquids' measured surface tensions), and were 0.76 J/m² too high on average, most of all on nitrides, SiC and diamond, and their differences were worse than predicting none (1.04 against 0.54 J/m²). The dipole is unchecked. Where two metals' barriers were calculated to differ by 0.65 eV or more, the measured difference was typically a third of that, so a ranking of metals is the calculation's, and may not hold in real contacts. The 25 electron barriers that were calculated at 0.6 eV or less, with 1.5 eV or more for holes, were 0.5 eV too low on average. About a fifth of the library was added after this comparison: most of its magnets, ordered alloys and semimetals, every crystal of over 24 atoms, and those with Pr, Nd or a noble gas. Eleven electron barriers with those metals, seven of them Cr's, were then 0.77 eV off, or 0.43 without Cr on BN, which was 2.2 eV too low. Three more were stopped unfinished.", "properties": {"electron barrier": {"bar": "missed, with an error in a change of substrate of 0.63 eV, against a bar of 0.40 and 1.31 for predicting no change", "least_change_taken_as_resolved": "0.65 eV"}, "hole barrier": {"bar": "missed, with an error in a change of substrate of 0.80 eV, against a bar of 0.40 and 1.71 for predicting no change", "least_change_taken_as_resolved": "0.8 eV"}}, "failed": {"a barrier's change between two metals on one substrate": "an error of 0.44 eV, against a bar of 0.40 and 0.38 for predicting no change", "work of separation": "an error in a change of 1.04 J/m², against a bar of 0.45 and 0.54 for predicting no change"}}, "known_limit": "Against measurements of liquid metals on crystals with a gap, this method's works of separation did worse than predicting no change. They are those of ideal, clean faces, and can be many times the measured ones, above all on diamond, SiC and nitrides. Our DFT code often warns that a k-mesh, which is shifted off Γ, lacks the crystal's symmetry. For 107 bulk crystals with that warning, the HSE06 gaps were within 0.1 eV of VASP's. Its effect on the slabs is untested.", "warnings": ["Nothing tests how far the two crystals would react in time, or whether this interface could be grown. Other faces, endings or oxygen contents can give very different values."], "caution": "Some of these results are doubtful; see the notes after them.", "substrate": {"formula": "GaSb", "space_group": "F-43m", "lattice_lengths_A": [6.11, 6.11, 6.11], "face": "(110)", "cells_in_the_ending": 1, "outer_planes_before_relaxing": "GaSb, GaSb at 2.2 Å", "on_the_relaxed_bare_face": "each element's outermost atom lies at a depth of 0.0 Å for Sb and 0.8 Å for Ga", "hse06_gap_eV": 0.61, "r2scan_rvv10_gap_without_spin_orbit_coupling_eV": 0.49, "spin_orbit_coupling_included": true, "bare_ionisation_energy_eV": 4.56, "bare_electron_affinity_eV": 3.94}, "film": {"formula": "Ta2AlC", "space_group": "P6_3/mmc", "lattice_lengths_A": [3.068, 3.068, 13.912], "face": "(0001)", "cells_in_the_ending": 1, "outer_planes_before_relaxing": "Ta, C at 1.3 Å, Ta at 2.5 Å", "on_the_relaxed_bare_face": "each element's outermost atom lies at a depth of 0.0 Å for Ta, 1.2 Å for C and 4.7 Å for Al", "note": "The lattice lengths are the unstrained crystal's, and the bare levels the strained film's.", "bare_work_function_eV": 5.13}, "fit": "16 cells of Ta₂AlC(0001) on 5 of GaSb(110), with [11-20] along [001], in 132.0 Å² and 238 atoms; the film is strained by +1.6% and −0.4% in the plane and −0.1% along its normal", "values": {"electron_barrier_eV": 0.2, "hole_barrier_eV": 0.41, "work_of_separation_J_per_m2": 2.72, "shortest_distance_across_A": 2.6, "interface_dipole_eV": 0.99}, "standard_errors": {"electron_barrier_eV": 0.2, "hole_barrier_eV": 0.2, "interface_dipole_eV": 0.2}, "definitions": {"electron_barrier_eV": "The substrate's conduction edge less the Fermi level.", "hole_barrier_eV": "The Fermi level less the substrate's valence edge.", "work_of_separation_J_per_m2": "The energy to part the interface into two relaxed slabs, with the film still strained.", "shortest_distance_across_A": "The shortest distance between an atom of the substrate and one of the film.", "interface_dipole_eV": "How far joining raises the film's levels against the substrate's, from where a common vacuum level puts them.", "standard_errors": "Rough allowances for tied endings, a field in a slab, charge in r²SCAN's bands or a semimetal's gap on the k-mesh. They aren't statistical, and leave out the method's own error."}, "search": ["the learned potential PET-MAD, with D3's dispersion, relaxed 32 placings of 2 pairs of endings, and has a work of separation of 2.69 J/m² for this one", "GaSb ends, before relaxing and in one cell of its face, in GaSb, GaSb at 2.2 Å", "Ta₂AlC ends, before relaxing and in one cell of its face, in Ta, C at 1.3 Å, Ta at 2.5 Å"], "other_endings": ["in the same DFT with Ta₂AlC ending in Al, Ta at 2.2 Å, which ranks 1.20 J/m² behind: electron barrier 0.38 eV, hole barrier 0.24 eV, dipole −0.01 eV and work of separation 1.60 J/m², with a bare work function of 4.31 eV for Ta₂AlC and Al–Ga nearest across (its joined cell's furthest atom, of Ga, moved 0.88 Å)"], "bonding": "shortest distance across 2.60 Å (Ta–Ga, the film's atom first); contacts within 1.17 times their covalent radii and 0.7 Å of both atoms' shortest: Ta–Ga 11.4 per nm² at 2.60–2.98 Å, Ta–Sb 11.4 per nm² at 2.74–3.21 Å", "structure": {"cell_A": [[0.0, 6.11, 0.0], [-21.601, 0.0, 0.0], [0.0, 0.0, 50.4]], "symbols": "Ga Sb Ga Sb Ga Sb Ga Sb Ga Sb Ga Sb Ga Sb Ga Sb Ga Sb Ga Sb Ga Sb Ga Sb Ga Sb Ga Sb Ga Sb Ga Sb Ga Sb Ga Sb Ga Sb Ga Sb Ga Sb Ga Sb Ga Sb Ga Sb Ga Sb Ga Sb Ga Sb Ga Sb Ga Sb Ga Sb Ga Sb Ga Sb Ga Sb Ga Sb Ga Sb Ga Sb Ga Sb Ga Sb Ga Sb Ga Sb Ga Sb Ga Sb Ga Sb Ga Sb Ga Sb Ga Sb Ga Sb Ga Sb Ga Sb Ga Sb Ga Sb Ga Sb Ga Sb Ga Sb Ga Sb Al Ta C Ta Al Ta C Ta Al Ta C Ta Al Ta C Ta Al Ta C Ta Al Ta C Ta Al Ta C Ta Al Ta C Ta Al Ta C Ta Al Ta C Ta Al Ta C Ta Al Ta C Ta Al Ta C Ta Al Ta C Ta Al Ta C Ta Al Ta C Ta Al Ta C Ta Al Ta C Ta Al Ta C Ta Al Ta C Ta Al Ta C Ta Al Ta C Ta Al Ta C Ta Al Ta C Ta Al Ta C Ta Al Ta C Ta Al Ta C Ta Al Ta C Ta Al Ta C Ta Al Ta C Ta Al Ta C Ta Al Ta C Ta", "substrate_atoms": 110, "positions_from_the_learned_potential_A": [[-12.97, 0.46, 8.02], [-15.13, 1.74, 7.24], [-15.12, 3.03, 9.58], [-12.96, 4.57, 9.71], [-17.28, 0.01, 11.85], [-15.12, 1.55, 11.81], [-15.12, 3.05, 14.0], [-17.28, 4.58, 14.0], [-17.28, 0.0, 16.16], [-15.12, 1.53, 16.16], [-15.12, 3.05, 18.32], [-17.28, 4.58, 18.32], [-17.28, 0.0, 20.48], [-15.12, 1.53, 20.48], [-15.12, 3.05, 22.64], [-17.28, 4.58, 22.64], [-17.29, 0.04, 24.75], [-15.12, 1.5, 24.74], [-15.07, 3.18, 26.72], [-17.24, 4.64, 26.93], [-16.57, 5.12, 29.4], [-14.69, 2.31, 29.22], [-8.65, 0.46, 8.02], [-10.81, 1.74, 7.24], [-10.8, 3.03, 9.58], [-8.64, 4.57, 9.71], [-12.96, 0.01, 11.85], [-10.8, 1.55, 11.81], [-10.8, 3.05, 14.0], [-12.96, 4.58, 14.0], [-12.96, 0.0, 16.16], [-10.8, 1.53, 16.16], [-10.8, 3.05, 18.32], [-12.96, 4.58, 18.32], [-12.96, 0.0, 20.48], [-10.8, 1.53, 20.48], [-10.8, 3.05, 22.64], [-12.96, 4.58, 22.64], [-12.93, 0.08, 24.72], [-10.78, 1.57, 24.82], [-10.85, 3.24, 26.86], [-13.01, 4.78, 26.93], [-13.85, 5.31, 29.4], [-10.66, 2.28, 29.29], [-4.33, 0.46, 8.02], [-6.49, 1.74, 7.24], [-6.48, 3.03, 9.58], [-4.32, 4.57, 9.71], [-8.64, 0.01, 11.85], [-6.48, 1.55, 11.81], [-6.48, 3.05, 14.0], [-8.64, 4.58, 14.0], [-8.64, 0.0, 16.16], [-6.48, 1.53, 16.16], [-6.48, 3.05, 18.32], [-8.64, 4.58, 18.32], [-8.64, 0.0, 20.48], [-6.48, 1.53, 20.48], [-6.48, 3.05, 22.64], [-8.64, 4.58, 22.64], [-8.61, 0.03, 24.78], [-6.47, 1.54, 24.84], [-6.57, 2.94, 27.1], [-8.65, 4.64, 26.97], [-8.95, 5.61, 29.39], [-6.33, 1.18, 29.19], [-0.01, 0.46, 8.02], [-2.17, 1.74, 7.24], [-2.16, 3.03, 9.58], [-21.6, 4.57, 9.71], [-4.32, 0.01, 11.85], [-2.16, 1.55, 11.81], [-2.16, 3.05, 14.0], [-4.32, 4.58, 14.0], [-4.32, 0.0, 16.16], [-2.16, 1.53, 16.16], [-2.16, 3.05, 18.32], [-4.32, 4.58, 18.32], [-4.32, 0.0, 20.48], [-2.16, 1.53, 20.48], [-2.16, 3.05, 22.64], [-4.32, 4.58, 22.64], [-4.37, 6.03, 24.85], [-2.2, 1.43, 24.73], [-2.16, 2.91, 26.86], [-4.34, 4.39, 27.0], [-3.8, 5.29, 29.38], [-2.2, 1.33, 29.12], [-17.29, 0.46, 8.02], [-19.45, 1.74, 7.24], [-19.44, 3.03, 9.58], [-17.28, 4.57, 9.71], [-21.6, 0.01, 11.85], [-19.44, 1.55, 11.81], [-19.44, 3.05, 14.0], [0.0, 4.58, 14.0], [0.0, 0.0, 16.16], [-19.44, 1.53, 16.16], [-19.44, 3.05, 18.32], [0.0, 4.58, 18.32], [0.0, 0.0, 20.48], [-19.44, 1.53, 20.48], [-19.44, 3.05, 22.64], [0.0, 4.58, 22.64], [-0.01, 0.01, 24.77], [-19.45, 1.53, 24.81], [-19.42, 3.13, 26.89], [-0.05, 4.52, 26.88], [-0.2, 5.18, 29.37], [-19.55, 2.16, 29.33], [-3.52, 5.57, 43.16], [-4.43, 0.99, 40.94], [-5.34, 5.58, 39.7], [-3.54, 5.58, 38.44], [-4.45, 1.0, 36.22], [-3.53, 5.62, 34.02], [-5.31, 5.61, 32.75], [-4.4, 1.03, 31.43], [-0.82, 4.05, 43.16], [-1.73, 5.58, 40.94], [-2.64, 4.05, 39.7], [-0.84, 4.05, 38.44], [-1.75, 5.58, 36.22], [-0.84, 4.05, 34.02], [-2.64, 4.08, 32.79], [-1.74, 5.59, 31.51], [-3.52, 2.52, 43.16], [-4.43, 4.05, 40.94], [-5.34, 2.52, 39.7], [-3.54, 2.52, 38.44], [-4.45, 4.05, 36.22], [-3.56, 2.53, 34.01], [-5.35, 2.52, 32.75], [-4.43, 4.08, 31.6], [-0.82, 0.99, 43.16], [-1.73, 2.52, 40.94], [-2.64, 0.99, 39.7], [-0.84, 0.99, 38.44], [-1.75, 2.52, 36.22], [-0.83, 1.01, 34.0], [-2.63, 1.02, 32.77], [-1.76, 2.56, 31.55], [-19.72, 5.57, 43.16], [-20.63, 0.99, 40.94], [-21.54, 5.58, 39.7], [-19.74, 5.58, 38.44], [-20.65, 1.0, 36.22], [-19.74, 5.57, 34.0], [-21.55, 5.56, 32.8], [-20.65, 0.95, 31.52], [-17.02, 4.05, 43.16], [-17.93, 5.58, 40.94], [-18.84, 4.05, 39.7], [-17.04, 4.05, 38.44], [-17.95, 5.58, 36.22], [-17.03, 4.02, 34.01], [-18.82, 4.03, 32.74], [-17.94, 5.59, 31.58], [-19.72, 2.52, 43.16], [-20.63, 4.05, 40.94], [-21.54, 2.52, 39.7], [-19.74, 2.52, 38.44], [-20.65, 4.05, 36.22], [-19.74, 2.52, 34.0], [-21.53, 2.51, 32.73], [-20.64, 4.05, 31.51], [-17.02, 0.99, 43.16], [-17.93, 2.52, 40.94], [-18.84, 0.99, 39.7], [-17.04, 0.99, 38.44], [-17.95, 2.52, 36.22], [-17.04, 1.0, 34.01], [-18.85, 1.02, 32.74], [-17.88, 2.54, 31.5], [-14.32, 5.57, 43.16], [-15.23, 0.99, 40.94], [-16.14, 5.58, 39.7], [-14.34, 5.58, 38.44], [-15.25, 1.0, 36.22], [-14.35, 5.57, 34.01], [-16.15, 5.55, 32.79], [-15.25, 0.93, 31.5], [-11.62, 4.05, 43.16], [-12.53, 5.58, 40.94], [-13.44, 4.05, 39.7], [-11.64, 4.05, 38.44], [-12.55, 5.58, 36.22], [-11.63, 4.03, 34.01], [-13.42, 4.04, 32.76], [-12.5, 5.56, 31.61], [-14.32, 2.52, 43.16], [-15.23, 4.05, 40.94], [-16.14, 2.52, 39.7], [-14.34, 2.52, 38.44], [-15.25, 4.05, 36.22], [-14.33, 2.5, 33.99], [-16.11, 2.5, 32.76], [-15.22, 4.04, 31.5], [-11.62, 0.99, 43.16], [-12.53, 2.52, 40.94], [-13.44, 0.99, 39.7], [-11.64, 0.99, 38.44], [-12.55, 2.52, 36.22], [-11.64, 1.0, 34.01], [-13.43, 0.98, 32.73], [-12.54, 2.52, 31.43], [-8.92, 5.57, 43.16], [-9.83, 0.99, 40.94], [-10.74, 5.58, 39.7], [-8.94, 5.58, 38.44], [-9.85, 1.0, 36.22], [-8.92, 5.59, 34.01], [-10.7, 5.56, 32.79], [-9.83, 0.96, 31.54], [-6.22, 4.05, 43.16], [-7.13, 5.58, 40.94], [-8.04, 4.05, 39.7], [-6.24, 4.05, 38.44], [-7.15, 5.58, 36.22], [-6.24, 4.07, 34.01], [-8.04, 4.07, 32.77], [-7.11, 5.59, 31.48], [-8.92, 2.52, 43.16], [-9.83, 4.05, 40.94], [-10.74, 2.52, 39.7], [-8.94, 2.52, 38.44], [-9.85, 4.05, 36.22], [-8.93, 2.52, 34.0], [-10.74, 2.51, 32.77], [-9.82, 4.03, 31.52], [-6.22, 0.99, 43.16], [-7.13, 2.52, 40.94], [-8.04, 0.99, 39.7], [-6.24, 0.99, 38.44], [-7.15, 2.52, 36.22], [-6.23, 1.0, 34.0], [-8.01, 1.01, 32.73], [-7.11, 2.57, 31.53]], "relaxed_positions_A": [[-12.97, 0.46, 8.02], [-15.13, 1.74, 7.24], [-15.12, 3.03, 9.58], [-12.96, 4.57, 9.71], [-17.28, 0.01, 11.85], [-15.12, 1.55, 11.81], [-15.12, 3.05, 14.0], [-17.28, 4.58, 14.0], [-17.28, 0.0, 16.16], [-15.12, 1.53, 16.16], [-15.12, 3.05, 18.32], [-17.28, 4.58, 18.32], [-17.28, 0.0, 20.48], [-15.12, 1.53, 20.48], [-15.12, 3.05, 22.64], [-17.28, 4.58, 22.64], [-17.28, 0.01, 24.79], [-15.12, 1.5, 24.73], [-15.04, 3.16, 26.72], [-17.21, 4.63, 26.96], [-16.53, 5.38, 29.39], [-14.61, 2.35, 29.24], [-8.65, 0.46, 8.02], [-10.81, 1.74, 7.24], [-10.8, 3.03, 9.58], [-8.64, 4.57, 9.71], [-12.96, 0.01, 11.85], [-10.8, 1.55, 11.81], [-10.8, 3.05, 14.0], [-12.96, 4.58, 14.0], [-12.96, 0.0, 16.16], [-10.8, 1.53, 16.16], [-10.8, 3.05, 18.32], [-12.96, 4.58, 18.32], [-12.96, 0.0, 20.48], [-10.8, 1.53, 20.48], [-10.8, 3.05, 22.64], [-12.96, 4.58, 22.64], [-12.93, 0.07, 24.73], [-10.78, 1.56, 24.8], [-10.86, 3.23, 26.84], [-13.0, 4.8, 26.95], [-13.87, 5.42, 29.42], [-10.64, 2.35, 29.29], [-4.33, 0.46, 8.02], [-6.49, 1.74, 7.24], [-6.48, 3.03, 9.58], [-4.32, 4.57, 9.71], [-8.64, 0.01, 11.85], [-6.48, 1.55, 11.81], [-6.48, 3.05, 14.0], [-8.64, 4.58, 14.0], [-8.64, 0.0, 16.16], [-6.48, 1.53, 16.16], [-6.48, 3.05, 18.32], [-8.64, 4.58, 18.32], [-8.64, 0.0, 20.48], [-6.48, 1.53, 20.48], [-6.48, 3.05, 22.64], [-8.64, 4.58, 22.64], [-8.59, 0.03, 24.78], [-6.45, 1.54, 24.83], [-6.58, 2.91, 27.12], [-8.64, 4.64, 26.95], [-9.03, 5.41, 29.42], [-6.39, 1.17, 29.24], [-0.01, 0.46, 8.02], [-2.17, 1.74, 7.24], [-2.16, 3.03, 9.58], [-21.6, 4.57, 9.71], [-4.32, 0.01, 11.85], [-2.16, 1.55, 11.81], [-2.16, 3.05, 14.0], [-4.32, 4.58, 14.0], [-4.32, 0.0, 16.16], [-2.16, 1.53, 16.16], [-2.16, 3.05, 18.32], [-4.32, 4.58, 18.32], [-4.32, 0.0, 20.48], [-2.16, 1.53, 20.48], [-2.16, 3.05, 22.64], [-4.32, 4.58, 22.64], [-4.35, 6.03, 24.86], [-2.19, 1.46, 24.76], [-2.15, 2.94, 26.92], [-4.35, 4.39, 27.02], [-3.84, 5.35, 29.38], [-2.23, 1.32, 29.15], [-17.29, 0.46, 8.02], [-19.45, 1.74, 7.24], [-19.44, 3.03, 9.58], [-17.28, 4.57, 9.71], [-21.6, 0.01, 11.85], [-19.44, 1.55, 11.81], [-19.44, 3.05, 14.0], [0.0, 4.58, 14.0], [0.0, 0.0, 16.16], [-19.44, 1.53, 16.16], [-19.44, 3.05, 18.32], [0.0, 4.58, 18.32], [0.0, 0.0, 20.48], [-19.44, 1.53, 20.48], [-19.44, 3.05, 22.64], [0.0, 4.58, 22.64], [-0.02, 0.01, 24.78], [-19.44, 1.52, 24.81], [-19.43, 3.16, 26.87], [-0.03, 4.6, 26.93], [0.24, 5.47, 29.39], [-19.73, 2.33, 29.35], [-3.54, 5.53, 43.17], [-4.45, 0.96, 40.95], [-5.36, 5.54, 39.71], [-3.56, 5.54, 38.45], [-4.47, 0.96, 36.23], [-3.55, 5.57, 34.0], [-5.33, 5.57, 32.73], [-4.44, 1.0, 31.46], [-0.84, 4.01, 43.17], [-1.75, 5.54, 40.95], [-2.66, 4.01, 39.71], [-0.86, 4.01, 38.45], [-1.77, 5.54, 36.23], [-0.86, 4.03, 34.02], [-2.65, 4.05, 32.76], [-1.73, 5.57, 31.47], [-3.54, 2.48, 43.17], [-4.45, 4.01, 40.95], [-5.36, 2.48, 39.71], [-3.56, 2.48, 38.45], [-4.47, 4.01, 36.23], [-3.56, 2.5, 34.01], [-5.36, 2.48, 32.76], [-4.44, 4.01, 31.57], [-0.84, 0.95, 43.17], [-1.75, 2.48, 40.95], [-2.66, 0.96, 39.71], [-0.86, 0.96, 38.45], [-1.77, 2.48, 36.23], [-0.85, 0.96, 34.02], [-2.64, 0.98, 32.74], [-1.76, 2.52, 31.57], [-19.74, 5.53, 43.17], [-20.65, 0.96, 40.95], [-21.56, 5.54, 39.71], [-19.76, 5.54, 38.45], [-20.67, 0.96, 36.23], [-19.75, 5.52, 34.0], [-21.57, 5.54, 32.77], [-20.66, 0.93, 31.54], [-17.04, 4.01, 43.17], [-17.95, 5.54, 40.95], [-18.86, 4.01, 39.71], [-17.06, 4.01, 38.45], [-17.97, 5.54, 36.23], [-17.05, 3.99, 34.0], [-18.84, 3.98, 32.74], [-17.95, 5.53, 31.56], [-19.74, 2.48, 43.17], [-20.65, 4.01, 40.95], [-21.56, 2.48, 39.71], [-19.76, 2.48, 38.45], [-20.67, 4.01, 36.23], [-19.76, 2.48, 34.01], [-21.55, 2.48, 32.76], [-20.65, 4.0, 31.53], [-17.04, 0.95, 43.17], [-17.95, 2.48, 40.95], [-18.86, 0.96, 39.71], [-17.06, 0.96, 38.45], [-17.97, 2.48, 36.23], [-17.05, 0.94, 34.0], [-18.86, 0.97, 32.74], [-17.93, 2.47, 31.53], [-14.34, 5.53, 43.17], [-15.25, 0.96, 40.95], [-16.16, 5.54, 39.71], [-14.36, 5.54, 38.45], [-15.27, 0.96, 36.23], [-14.37, 5.52, 34.01], [-16.16, 5.51, 32.75], [-15.27, 0.9, 31.48], [-11.64, 4.01, 43.17], [-12.55, 5.54, 40.95], [-13.46, 4.01, 39.71], [-11.66, 4.01, 38.45], [-12.57, 5.54, 36.23], [-11.66, 3.99, 34.01], [-13.45, 3.99, 32.74], [-12.5, 5.52, 31.63], [-14.34, 2.48, 43.17], [-15.25, 4.01, 40.95], [-16.16, 2.48, 39.71], [-14.36, 2.48, 38.45], [-15.27, 4.01, 36.23], [-14.35, 2.47, 33.98], [-16.13, 2.46, 32.74], [-15.24, 3.98, 31.49], [-11.64, 0.95, 43.17], [-12.55, 2.48, 40.95], [-13.46, 0.96, 39.71], [-11.66, 0.96, 38.45], [-12.57, 2.48, 36.23], [-11.65, 0.96, 34.02], [-13.45, 0.94, 32.73], [-12.54, 2.46, 31.45], [-8.94, 5.53, 43.17], [-9.85, 0.96, 40.95], [-10.76, 5.54, 39.71], [-8.96, 5.54, 38.45], [-9.87, 0.96, 36.23], [-8.94, 5.55, 34.0], [-10.7, 5.53, 32.79], [-9.86, 0.95, 31.52], [-6.24, 4.01, 43.17], [-7.15, 5.54, 40.95], [-8.06, 4.01, 39.71], [-6.26, 4.01, 38.45], [-7.17, 5.54, 36.23], [-6.25, 4.04, 34.01], [-8.06, 4.05, 32.76], [-7.11, 5.54, 31.49], [-8.94, 2.48, 43.17], [-9.85, 4.01, 40.95], [-10.76, 2.48, 39.71], [-8.96, 2.48, 38.45], [-9.87, 4.01, 36.23], [-8.94, 2.49, 34.0], [-10.76, 2.47, 32.76], [-9.84, 3.98, 31.51], [-6.24, 0.95, 43.17], [-7.15, 2.48, 40.95], [-8.06, 0.96, 39.71], [-6.26, 0.96, 38.45], [-7.17, 2.48, 36.23], [-6.25, 0.96, 34.0], [-8.03, 0.97, 32.7], [-7.11, 2.56, 31.55]], "largest_force_eV_per_A": 0.038}, "notes_on_the_results": {"warnings": ["The Fermi level has reached r²SCAN's own conduction band, whose carriers hold it back, so the barriers are less sure. The edges are read just behind the relaxed atoms.", "The crystals have begun to react or mix, and the values include that. These atoms have lost at least half of their shortest bonds to their own crystal, and are bonded to the other: 1 Ga of GaSb (from Sb to Ta) and 1 Sb of GaSb (from Ga to Ta)."]}, "run_times": ["structure search with the learned potential PET-MAD and D3 (238 atoms): 435 s on 16 vCPUs (AMD EPYC).", "r²SCAN+rVV10 potentials and edges of a bulk crystal in our DFT code (2 atoms): 4 s on 16 vCPUs (AMD EPYC).", "HSE06 band edges of a bulk crystal in our DFT code (2 atoms): 8 s on 16 vCPUs (AMD EPYC).", "r²SCAN+rVV10 relaxation of a slab in our DFT code, 2 runs (238 atoms): 903 to 1,857 s each on 60 vCPUs (AMD EPYC).", "r²SCAN+rVV10 single point of a slab in our DFT code, 2 runs (238 atoms): 411 to 417 s each on 60 vCPUs (AMD EPYC).", "r²SCAN+rVV10 relaxation of a slab in our DFT code, 3 runs (110 to 128 atoms): 135 to 247 s each on 16 vCPUs (AMD EPYC).", "r²SCAN+rVV10 single point of a slab in our DFT code, 3 runs (110 to 128 atoms): 52 to 220 s each on 16 vCPUs (AMD EPYC, Intel Xeon)."]}